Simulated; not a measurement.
{"series": "Pairs of Y on a site of Hf with a defect between the sites in monoclinic HfO2, at the charge +1", "what_changes": "the partner", "about": "These values are gathered from the members' own records, and the series may have further members that aren't given here. A pair of members is compared in the methods that have both. The methods disagree on it if two put it in opposite orders, each by more than any stated margin, and it's otherwise too close to tell if one is within that margin. Signs are counted likewise. A percentage is null where the mean size is within the margin. Agreement between methods doesn't show that they're right.", "quantities": [{"quantity": "the relaxation volume with the Fermi level tied to the conduction band's edge, in Å³", "methods_and_checks": ["Plane-wave PAW DFT, from supercells' stresses, with each method on its own lattice. Against measurements, and as a share of their mean size, HSE06 missed the volumes of 12 dopants in Si, Ge, GaAs and diamond by 20% on average, the pressure shifts of 16 levels in Si, Ge, GaAs and InP by 19%, and the traceless dipoles of 6 defects in Si and diamond by 26%, with every clear sign right. Most of those levels' shifts are largely the band's own. No other host was checked, and so no oxide or nitride."], "members": [{"member": "an interstitial Cu", "HSE06": 13.1, "DD-r²SCAN": 14.7, "r²SCAN": 14.6}, {"member": "an interstitial H", "HSE06": 7.4, "DD-r²SCAN": 7.7, "HSEsol": 7.1}], "agreement": {"margin": 0.7, "all methods": {"on_each_member's_sign": {"agree": 2, "disagree": 0}, "on_each_pair's_order": {"agree": 1, "disagree": 0}}, "DD-r²SCAN against HSE06": {"on_each_member's_sign": {"agree": 2, "disagree": 0}, "on_each_pair's_order": {"agree": 1, "disagree": 0}, "mean_difference": 0.95, "mean_absolute_difference_as_percent_of_the_mean_size": 9.3, "mean_absolute_difference_in_changes_between_members_as_percent_of_their_mean_size": 22.8}}}]}